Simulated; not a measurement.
{"subject": "a clean grain boundary", "material": "IrAl (CsCl type)", "boundary": "Σ5 (310)[001] symmetric tilt boundary", "method": "Plane-wave PAW DFT in our DFT code, at 0 K, without vibrations or spin–orbit coupling. The cell is a periodic bicrystal of 52 atoms, with two equivalent boundaries about 13 Å apart. r²SCAN relaxed its atoms (to 0.01 eV/Å, from a shaken start in place of the program's test for saddles) and its third vector, with the other two held at r²SCAN's bulk lattice. The boundary's energy is the bicrystal's excess over the perfect crystal, on the same k-points in the plane. The work of separation is the energy to part one boundary into two faces in the same repeat, so it has no plastic work and no larger reconstruction. The faces are as the cut leaves them, and may keep part of the boundary. r²SCAN relaxed the faces on a coarser mesh, and their energy is on the bicrystal's. The values in PBEsol and RPBE are single points on r²SCAN's structures, scaled evenly to each method's own bulk volume. The bicrystal's mesh has 128 k-points, a Gaussian smearing of 0.15 eV is extrapolated to none, and the smooth cutoff's middle is 570 eV in r²SCAN, 450 eV in PBEsol and 450 eV in RPBE. The search for lower electronic states was on for these energies.", "search": "Potentials only proposed the structures. 1,011 trials, many with annealing, varied the grains' slide and the boundary's number of atoms, in repeats of up to 3 coincidence cells, at the crystal's own composition. Most ran on the learned potential NEP89, and the learned potential PET-MAD ranked the best. The first two searches, which were independent, ended on the same energy. r²SCAN relaxed 4 candidates, and this is the lowest that ended soundly, or the simplest within 0.003 J/m² plus 0.7% of it. The cut is the weakest that the potential found among 33 flat and wavy ones, with the two weakest compared in r²SCAN.", "lab_check": "Our energies of conducting compounds' boundaries have no lab check, as we found no usable measurement.", "our_tests": "These are of samples from all our crystals. Of 62 boundaries searched again, about three times as long and from other seeds, 4 fell by 3 to 5% in energy and no other by over 1%. In 30, grains 1.7 times as thick changed the energy by 1.3% on average (at most 6.5%), and the excess volume by 0.03 Å (10% of its mean). Relaxing 13 again, with no symmetry and the program's own tolerances and test for saddles, left 12 within 0.5%, while one grain of the other transformed. On six, VASP's r²SCAN was within 3% of our DFT code's in the work of separation, and in the energy within 4%, or 0.003 J/m² for a twin of 0.02.", "doubts": ["Its work of separation is an upper bound, as a larger repeat or a further search may find a weaker cut."], "geometry": {"relation": "The upper grain is the lower one turned by 180° about the boundary's normal.", "disorientation_deg": 36.9, "lower_grain's_directions": {"x": "[001]", "y": "[1-30]"}, "r²SCAN_lattice_constants_A": [2.994, 2.994, 2.994], "in_series": ["symmetric tilt about [001], at 36.9° (the tilt angle, which is 0° on (100))", "the misorientation of the (310) twin, on other planes through [001], at 0.0° (the plane's inclination to (310))"]}, "boundary_energy_J_m2": {"r²SCAN": 1.368, "PBEsol": 1.344, "RPBE": 1.172}, "work_of_separation_J_m2": {"r²SCAN": 3.67, "PBEsol": 3.85, "RPBE": 3.04}, "agreement": "The methods agree on the sign of the boundary's energy, and span 14% of r²SCAN's value. The methods agree on the sign of the work of separation, and span 22% of r²SCAN's value.", "r²SCAN_form": {"about": "A bond joins unlike atoms within 3.24 Å, so any between like atoms go uncounted. An atom is disturbed if its nearest shells, of twelve or more atoms, lie, as a root mean square, over a tenth of the shortest bond from their places in either grain. A hole's radius is the distance from its middle to the nearest nucleus. Counts are for one boundary.", "excess_volume_A3_per_A2": 0.5, "repeat_in_coincidence_cells": 1, "repeat's_area_A2": 28.3, "the_boundary's_plane_is": "a mirror", "disturbed_atoms_per_nm2": 35.3, "net_bonds_missing_per_nm2": 14.1, "bonds_cut_in_separation_per_nm2": 35.3, "shortest_distances_A": {"bicrystal": {"Al–Al": 2.6, "Al–Ir": 2.49, "Ir–Ir": 2.58}, "bulk": {"Al–Al": 2.99, "Al–Ir": 2.59, "Ir–Ir": 2.99}}, "roomiest_hole's_radius_A": {"bicrystal": 2.25, "bulk": 1.67}}, "r²SCAN_sites": {"about": "The 7 most disturbed of the boundary's unlike sites, and then the bulk's.", "columns": ["element", "height_over_the_boundary_A", "in_each_repeat", "bonds", "shortest_bond_A", "mean_bond_A", "voronoi_volume_A3", "bader_charge_e"], "rows": [["Al", 0.0, 1, 8, 2.71, 2.72, 15.9, 2.14], ["Ir", 0.0, 1, 8, 2.64, 2.67, 15.3, -2.45], ["Ir", 1.29, 2, 6, 2.49, 2.58, 14.6, -1.93], ["Al", 1.3, 2, 6, 2.52, 2.57, 14.5, 2.18], ["Al", 1.96, 2, 8, 2.53, 2.65, 14.6, 2.24], ["Ir", 2.09, 2, 8, 2.55, 2.62, 14.1, -2.47], ["Ir", 3.08, 2, 8, 2.52, 2.6, 13.6, -2.36], ["Ir", "bulk", null, 8, 2.59, 2.59, 13.4, -2.33], ["Al", "bulk", null, 8, 2.59, 2.59, 13.4, 2.33]]}, "r²SCAN_other_forms": [{"repeat_in_coincidence_cells": 2, "boundary_energy_J_m2": 1.494, "excess_volume_A3_per_A2": 0.52}, {"repeat_in_coincidence_cells": 1, "boundary_energy_J_m2": 1.504, "excess_volume_A3_per_A2": 0.58}], "r²SCAN_structure": {"about": "The relaxed bicrystal, in Cartesian Å. One boundary lies at z = 12.81, and the other at about 0.", "cell": [[2.994, 0.0, 0.0], [0.0, 9.467, 0.0], [0.0, 0.0, 25.613]], "atoms": ["Al 1.50 4.19 0.00", "Ir 0.00 9.08 0.00", "Ir 0.00 6.04 1.29", "Al 1.50 1.36 1.30", "Al 1.50 7.98 1.96", "Ir 0.00 3.26 2.09", "Ir 0.00 0.39 3.08", "Al 1.50 5.18 3.09", "Al 1.50 2.36 4.00", "Ir 0.00 7.09 4.05", "Al 1.50 8.96 4.99", "Ir 0.00 4.24 4.99", "Ir 0.00 1.41 5.90", "Al 1.50 6.16 5.92", "Al 1.50 3.31 6.89", "Ir 0.00 8.06 6.91", "Ir 0.00 5.22 7.81", "Al 1.50 0.51 7.82", "Ir 0.00 2.38 8.76", "Al 1.50 7.10 8.81", "Al 1.50 4.29 9.72", "Ir 0.00 9.07 9.73", "Ir 0.00 6.21 10.71", "Al 1.50 1.49 10.85", "Al 1.50 8.11 11.51", "Ir 0.00 3.42 11.52", "Al 1.50 5.28 12.81", "Ir 0.00 0.38 12.81", "Ir 0.00 3.42 14.10", "Al 1.50 8.11 14.11", "Al 1.50 1.49 14.76", "Ir 0.00 6.21 14.90", "Ir 0.00 9.07 15.89", "Al 1.50 4.29 15.89", "Al 1.50 7.10 16.80", "Ir 0.00 2.38 16.86", "Al 1.50 0.51 17.79", "Ir 0.00 5.22 17.80", "Ir 0.00 8.06 18.71", "Al 1.50 3.31 18.72", "Al 1.50 6.16 19.69", "Ir 0.00 1.41 19.71", "Ir 0.00 4.24 20.62", "Al 1.50 8.96 20.63", "Ir 0.00 7.09 21.56", "Al 1.50 2.36 21.62", "Al 1.50 5.18 22.53", "Ir 0.00 0.39 22.53", "Ir 0.00 3.26 23.52", "Al 1.50 7.98 23.66", "Al 1.50 1.36 24.31", "Ir 0.00 6.04 24.32"]}, "run_times": ["search for the boundary's low forms, on the learned potential NEP89 (in LAMMPS) and the learned potential PET-MAD, 2 runs: 492 to 500 s each on 16 vCPUs (AMD EPYC).", "r²SCAN relaxation of the bulk, in our DFT code (2 atoms): 16 s on 16 vCPUs (AMD EPYC).", "r²SCAN relaxation of one form of the boundary, with single points of it and of the perfect crystal, in our DFT code, 4 runs (52 to 112 atoms): 106 to 274 s each on 16 vCPUs (AMD EPYC).", "choice of the supercell (156 atoms): 2 s on 16 vCPUs (AMD EPYC).", "r²SCAN relaxation of the boundary's supercell, in our DFT code, 2 runs (156 atoms): 51 to 119 s each on 16 vCPUs (AMD EPYC).", "search for the weakest cut, on the learned potential PET-MAD (52 atoms): 43 s on 16 vCPUs (AMD EPYC).", "r²SCAN relaxation and single point of the cleaved cell, in our DFT code, 2 runs (52 atoms): 366 to 410 s each on 16 vCPUs (AMD EPYC).", "r²SCAN single points of the bicrystal and the perfect crystal, in our DFT code, 2 runs (52 atoms): 355 to 633 s each on 16 vCPUs (AMD EPYC).", "PBEsol relaxation of the bulk, in our DFT code (2 atoms): 14 s on 16 vCPUs (AMD EPYC).", "PBEsol single points of the bicrystal and the perfect crystal, in our DFT code (52 atoms): 113 s on 16 vCPUs (AMD EPYC).", "PBEsol single point of the cleaved cell, in our DFT code (52 atoms): 121 s on 16 vCPUs (AMD EPYC).", "RPBE relaxation of the bulk, in our DFT code (2 atoms): 12 s on 16 vCPUs (AMD EPYC).", "RPBE single points of the bicrystal and the perfect crystal, in our DFT code (52 atoms): 86 s on 16 vCPUs (AMD EPYC).", "RPBE single point of the cleaved cell, in our DFT code (52 atoms): 126 s on 16 vCPUs (AMD EPYC).", "r²SCAN single points of the bicrystal and the perfect crystal, in our DFT code (112 atoms): 803 s on 32 vCPUs (AMD EPYC)."]}